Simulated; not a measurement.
{"property": "segregation of a dopant, solute or vacancy to a planar fault", "host": "TiN", "host_structure": "rock-salt", "fault": "coherent twin boundary through the cations on (1 1 1)", "guest": "a vacancy of N", "series": ["Guests on sites of N at the coherent twin boundary through the cations on (1 1 1) in rock-salt TiN"], "definition": "A segregation energy is that of the cell with the guest at a site, less that with it at the reference, 8.6 Å from the fault's middle. A negative one means that the fault binds the guest. The crystal is mirrored across the boundary.", "method": "r²SCAN, with plane waves and PAW, in a fixed periodic cell of 252 sites, in which the faults lie 17 Å apart and the guest 9.0 Å from its images. The learned potential PET-MAD, which knows no charge, relaxed 12 starts, with the guest or its neighbours pushed off each site. r²SCAN relaxed every atom, from each ideal site, keeping each start's symmetry. The plane waves faded out smoothly about a cutoff of 510 eV, with Gaussian smearing of 0.2 eV, and energies are taken to zero width. It was relaxed on 3×3×1 k-points, and its energy is on 8×8×2. The DFT code's search for lower electronic states ran on each final structure, on the coarser mesh, and included magnetic ones. PBEsol and RPBE repeated the main sites as single points on r²SCAN's structures, at 480 and 480 eV. The structures were scaled by 0.993 for PBEsol and 1.010 for RPBE, which brings the pure host to that functional's own volume. There is no spin–orbit coupling, and no vibration or temperature. Neighbours are listed out to 2.58 Å, or to 1.22 times the nearest one's distance if that is more.", "known_errors": "These segregation energies haven't been checked against measurements. Wider or longer cells, or denser k-meshes, moved the energies of ten substitutional solutes in nonmagnetic elemental metals by 0.005 eV (5%) on average, and at most by 0.02. Larger cells weren't tried in compounds. A search with three times the starts and no symmetry changed one of 13 cases drawn at random, none of them an interstitial, by over 0.01 eV. That was Ni in TiN, by 0.06, which can leave its site in several directions. A metal's expansion is an estimate, corrected by the finer mesh's stress and a guessed stiffness, and can differ by 0.05 Å from its relaxed structure's.", "segregation_energy_on_the_site_nearest_the_fault's_middle_eV": {"r2SCAN": -0.093, "PBEsol": -0.055, "RPBE": -0.062}, "agreement": "The methods agree on the sign. They span 0.038, or 54% of their mean size.", "sites": [{"height_ang": -1.29, "segregation_energy_eV": {"r2SCAN": -0.093, "PBEsol": -0.055, "RPBE": -0.062}, "r2SCAN": {"without_the_guest": {"neighbours_ang": "3 Ti at 2.096, 3 Ti at 2.159", "bader_charge_e": -1.8}, "neighbours_ang": "3 Ti at 2.160, 3 Ti at 2.225, 1 N at 2.474", "segregation_on_the_coarser_mesh_eV": -0.173}}, {"height_ang": -3.7, "segregation_energy_eV": {"r2SCAN": 0.024, "PBEsol": 0.035, "RPBE": 0.023}, "r2SCAN": {"without_the_guest": {"neighbours_ang": "3 Ti at 2.116, 3 Ti at 2.126", "bader_charge_e": -1.82}, "neighbours_ang": "3 Ti at 2.197, 3 Ti at 2.205", "segregation_on_the_coarser_mesh_eV": -0.047}}, {"height_ang": -6.16, "segregation_energy_eV": {"r2SCAN": 0.006}, "r2SCAN": {"without_the_guest": {"neighbours_ang": "6 Ti at 2.112", "bader_charge_e": -1.84}, "neighbours_ang": "6 Ti at 2.184", "segregation_on_the_coarser_mesh_eV": -0.076}}, {"height_ang": -8.6, "role": "the reference", "stands_at_eV": 0.0, "r2SCAN": {"without_the_guest": {"neighbours_ang": "6 Ti at 2.120", "bader_charge_e": -1.83}, "neighbours_ang": "6 Ti at 2.190"}}], "relaxation_volume_at_the_reference_from_the_cell's_pressure_r2SCAN_ang3": -0.4, "clean_fault_r2SCAN": {"energy_mJ_per_m2": 437, "expansion_along_the_normal_ang": 0.09, "volume_for_each_site_ang3": 9.53}, "perfect_crystal_r2SCAN": {"space_group": "Fm-3m (225)", "unstrained_cell_to_which_the_indices_refer": {"a_ang": 4.232, "b_ang": 4.232, "c_ang": 4.232, "alpha": 90.0, "beta": 90.0, "gamma": 90.0}, "bulk_modulus_at_fixed_shape_and_sites_GPa": 296}, "structures_r2SCAN": {"about": "The atoms are those nearest the guest, in Å from it, with z along the fault's normal.", "cell_ang": [[8.978, 0.0, 0.0], [-4.489, 7.775, 0.0], [0.0, 0.0, 34.388]], "at_a_height_of_-1.29_ang": ["Ti 1.541 -0.890 -1.224", "Ti 0.000 1.780 -1.224", "Ti -1.541 -0.890 -1.224", "Ti 1.545 0.892 1.330", "Ti 0.000 -1.784 1.330", "Ti -1.545 0.892 1.330", "N 0.000 0.000 2.474", "N 1.498 0.865 -2.396", "N 0.000 -1.729 -2.396", "N -1.498 0.865 -2.396", "N 1.496 2.590 0.007", "N -1.495 -2.590 0.007", "N 2.991 0.001 0.007", "N 1.495 -2.590 0.007", "N -2.991 0.001 0.007", "N -1.496 2.590 0.007", "Ti 0.000 0.000 -3.620", "Ti 2.981 1.721 -1.176", "Ti 0.000 -3.442 -1.176", "Ti -2.981 1.721 -1.176", "Ti 2.986 -1.724 1.289", "Ti 0.000 3.448 1.289", "Ti -2.986 -1.724 1.289"], "at_the_reference": ["Ti 1.546 0.893 1.269", "Ti 0.000 -1.786 1.269", "Ti 1.546 -0.893 -1.269", "Ti -1.546 0.893 1.269", "Ti 0.000 1.786 -1.269", "Ti -1.546 -0.893 -1.269", "N 1.492 0.862 -2.430", "N 1.490 2.580 0.000", "N -1.490 -2.580 0.000", "N 1.492 -0.862 2.430", "N 0.000 -1.723 -2.430", "N 2.979 0.000 0.000", "N 1.490 -2.580 0.000", "N -2.979 0.000 0.000", "N 0.000 1.723 2.430", "N -1.492 0.862 -2.430", "N -1.490 2.580 0.000", "N -1.492 -0.862 2.430", "Ti 0.000 0.000 3.636", "Ti 0.000 0.000 -3.636", "Ti 2.986 1.724 -1.223", "Ti 0.000 -3.448 -1.223", "Ti -2.986 1.724 -1.223", "Ti 2.986 -1.724 1.223", "Ti 0.000 3.448 1.223", "Ti -2.986 -1.724 1.223"]}, "run_times": ["r²SCAN relaxation of the perfect crystal, in the DFT code (2 atoms): 21 s on 8 vCPUs (AMD EPYC).", "a search of a boundary's structures on the learned potential PET-MAD (28 atoms): 35 s on 16 vCPUs (Intel Xeon).", "r²SCAN relaxation of a fault, with single points of it and of the perfect crystal, in the DFT code (28 atoms): 541 s on 16 vCPUs (AMD EPYC).", "a search of a guest's sites and forms on the learned potential PET-MAD (252 atoms): 74 s on 16 vCPUs (AMD EPYC).", "r²SCAN runs of the wide cell without a guest, in the DFT code, 2 runs (252 atoms): 100 to 843 s each on 16 vCPUs (AMD EPYC, Intel Xeon).", "r²SCAN relaxation and single point of a guest at one site, in the DFT code, 4 runs (251 atoms): 1,169 to 3,175 s each on 32 vCPUs (AMD EPYC, Intel Xeon).", "PBEsol search for the perfect crystal's volume, in the DFT code (2 atoms): 8 s on 8 vCPUs (AMD EPYC).", "PBEsol single points on r²SCAN's structures, in the DFT code, 3 runs (251 atoms): 868 to 3,423 s each on 16 vCPUs (AMD EPYC 9755, Intel Xeon, Intel Xeon 6975P-C).", "RPBE search for the perfect crystal's volume, in the DFT code (2 atoms): 6 s on 8 vCPUs (AMD EPYC).", "RPBE single points on r²SCAN's structures, in the DFT code, 3 runs (251 atoms): 1,634 to 1,754 s each on 16 vCPUs (AMD EPYC, AMD EPYC 9755)."]}